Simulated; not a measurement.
{"series": "Solutes and the host's own atoms diffusing along the coincidence interface of Ir(111) with N-terminated TiN(111)", "what_changes": "the moving element", "about": "These values are gathered from the members' own records, and the series may have further members that aren't given here. A pair of members is compared in the methods that have both. The methods disagree on it if two put it in opposite orders, each by more than any stated margin, and it's otherwise too close to tell if one is within that margin. Signs are counted likewise. A percentage is null where the mean size is within the margin. Agreement between methods doesn't show that they're right.", "quantities": [{"quantity": "activation energy in the easiest direction, in eV", "methods_and_checks": [{"for": ["H", "B", "C", "N", "O", "F", "Mg", "Al", "Si", "P", "S", "Cl", "Ti", "Ni", "Cu", "Zn", "Mo", "Ru", "Sn", "Ta", "W", "Ir's own atoms", "Th"], "about": "r²SCAN forms and saddles in the DFT code, from a learned potential's search, with the other methods as single points on those structures, scaled to their own lattices. They're at 0 K, with one defect in a small periodic cell. Each activation energy counts from the lowest state in its own cell, so an interface that binds the mover can have a higher one than the crystal and still carry more. H, B, C, N and O were made to travel only as interstitials. Guests weren't tried inside the liner or cap. This sort missed its lab check, of activation energies along wires' interfaces. Differences between liners or caps were off by 0.39 eV, or 128% of their measured size. Real liners and caps are often amorphous, and ours are crystals."}, {"for": ["Mn", "Co"], "about": "r²SCAN forms and saddles in the DFT code, from a learned potential's search, with the other methods as single points on those structures, scaled to their own lattices. They're at 0 K, with one defect in a small periodic cell. Each activation energy counts from the lowest state in its own cell, so an interface that binds the mover can have a higher one than the crystal and still carry more. H, B, C, N and O were made to travel only as interstitials. Guests weren't tried inside the liner or cap. This sort missed its lab check, of activation energies along wires' interfaces. Differences between liners or caps were off by 0.39 eV, or 128% of their measured size. Real liners and caps are often amorphous, and ours are crystals."}], "members": [{"member": "H", "r²SCAN": 0.91, "PBEsol": 0.97, "RPBE": 1.09}, {"member": "B", "r²SCAN": 1.6, "PBEsol": 1.47, "RPBE": 1.52}, {"member": "C", "r²SCAN": 1.54, "PBEsol": 1.6, "RPBE": 1.6}, {"member": "N", "note": "For N as an interstitial, at the interface: its lowest form also has Ir of the clean cell over 0.7 Å from any site, as when the guest pushes an atom aside or takes its place, or the other material flexes.", "PBEsol": 1.57, "RPBE": 1.36}, {"member": "O", "note": "For O as an interstitial, at the interface: the host can rebuild around it into a structure that is 0.61 eV lower in r²SCAN, at the relaxations' settings. That was set aside, so its forms here are only metastable, and a route through rebuilt ones might have a lower top. For O as an interstitial, at the interface: its lowest form also has Ir of the clean cell over 0.7 Å from any site, as when the guest pushes an atom aside or takes its place, or the other material flexes.", "r²SCAN": 1.67, "PBEsol": 1.73, "RPBE": 1.53}, {"member": "F", "r²SCAN": 1.76, "PBEsol": 1.93, "RPBE": 2.0}, {"member": "Mg", "r²SCAN": 2.15, "PBEsol": 2.33, "RPBE": 1.99}, {"member": "Al", "r²SCAN": 1.64, "PBEsol": 1.57, "RPBE": 1.57}, {"member": "Si", "r²SCAN": 1.78, "RPBE": 1.72}, {"member": "P", "r²SCAN": 1.49, "PBEsol": 1.55, "RPBE": 1.45}, {"member": "S", "r²SCAN": 1.36, "PBEsol": 1.5, "RPBE": 1.29}, {"member": "Cl", "r²SCAN": 2.33, "RPBE": 2.35}, {"member": "Ti", "r²SCAN": 2.36, "PBEsol": 2.5, "RPBE": 2.19}, {"member": "Mn", "r²SCAN": 1.77, "PBEsol": 1.89, "RPBE": 1.7}, {"member": "Co", "r²SCAN": 1.72, "PBEsol": 1.79, "RPBE": 1.57}, {"member": "Ni", "r²SCAN": 1.57, "PBEsol": 1.79, "RPBE": 1.41}, {"member": "Cu", "r²SCAN": 1.69, "RPBE": 1.58}, {"member": "Zn", "r²SCAN": 1.74, "RPBE": 1.73}, {"member": "Mo", "r²SCAN": 2.5, "PBEsol": 2.82, "RPBE": 2.3}, {"member": "Ru", "r²SCAN": 2.22, "PBEsol": 2.45, "RPBE": 2.16}, {"member": "Sn", "r²SCAN": 2.25, "RPBE": 2.23}, {"member": "Ta", "r²SCAN": 2.82, "PBEsol": 3.19}, {"member": "W", "r²SCAN": 2.49, "PBEsol": 2.76, "RPBE": 2.32}, {"member": "Ir's own atoms", "r²SCAN": 1.77, "RPBE": 1.76}, {"member": "Th", "r²SCAN": 3.55, "PBEsol": 3.06, "RPBE": 3.24}]}, {"quantity": "segregation energy of the lowest state, in eV (negative where it's bound)", "methods_and_checks": [{"for": ["H", "B", "C", "N", "O", "F", "Mg", "Al", "Si", "P", "S", "Cl", "Ti", "Ni", "Cu", "Zn", "Mo", "Ru", "Sn", "Ta", "W", "Th"], "about": "r²SCAN forms and saddles in the DFT code, from a learned potential's search, with the other methods as single points on those structures, scaled to their own lattices. They're at 0 K, with one defect in a small periodic cell. Each activation energy counts from the lowest state in its own cell, so an interface that binds the mover can have a higher one than the crystal and still carry more. H, B, C, N and O were made to travel only as interstitials. Guests weren't tried inside the liner or cap. This sort missed its lab check, of activation energies along wires' interfaces. Differences between liners or caps were off by 0.39 eV, or 128% of their measured size. Real liners and caps are often amorphous, and ours are crystals."}, {"for": ["Mn", "Co"], "about": "r²SCAN forms and saddles in the DFT code, from a learned potential's search, with the other methods as single points on those structures, scaled to their own lattices. They're at 0 K, with one defect in a small periodic cell. Each activation energy counts from the lowest state in its own cell, so an interface that binds the mover can have a higher one than the crystal and still carry more. H, B, C, N and O were made to travel only as interstitials. Guests weren't tried inside the liner or cap. This sort missed its lab check, of activation energies along wires' interfaces. Differences between liners or caps were off by 0.39 eV, or 128% of their measured size. Real liners and caps are often amorphous, and ours are crystals."}], "members": [{"member": "H", "r²SCAN": -1.16, "PBEsol": -1.09, "RPBE": -1.3}, {"member": "B", "r²SCAN": -1.68, "PBEsol": -1.53, "RPBE": -1.47}, {"member": "C", "r²SCAN": -2.03, "RPBE": -1.95}, {"member": "N", "note": "For N as an interstitial, at the interface: its lowest form also has Ir of the clean cell over 0.7 Å from any site, as when the guest pushes an atom aside or takes its place, or the other material flexes.", "r²SCAN": -1.94, "PBEsol": -2.05}, {"member": "O", "note": "For O as an interstitial, at the interface: the host can rebuild around it into a structure that is 0.61 eV lower in r²SCAN, at the relaxations' settings. That was set aside, so its forms here are only metastable, and a route through rebuilt ones might have a lower top. For O as an interstitial, at the interface: its lowest form also has Ir of the clean cell over 0.7 Å from any site, as when the guest pushes an atom aside or takes its place, or the other material flexes.", "r²SCAN": -2.55, "PBEsol": -2.76, "RPBE": -2.36}, {"member": "F", "r²SCAN": -3.37, "PBEsol": -3.4, "RPBE": -3.42}, {"member": "Mg", "r²SCAN": -1.44, "RPBE": -1.26}, {"member": "Al", "r²SCAN": -0.81, "RPBE": -0.77}, {"member": "Si", "r²SCAN": -1.42, "PBEsol": -1.34, "RPBE": -1.37}, {"member": "P", "r²SCAN": -2.65, "PBEsol": -2.58, "RPBE": -2.44}, {"member": "S", "r²SCAN": -2.58, "RPBE": -2.26}, {"member": "Cl", "r²SCAN": -3.77, "PBEsol": -3.61, "RPBE": -3.68}, {"member": "Ti", "r²SCAN": -1.37, "RPBE": -1.2}, {"member": "Mn", "r²SCAN": -0.9, "RPBE": -0.61}, {"member": "Co", "r²SCAN": -0.65, "RPBE": -0.4}, {"member": "Ni", "r²SCAN": -0.76, "RPBE": -0.6}, {"member": "Cu", "r²SCAN": -0.92, "RPBE": -0.76}, {"member": "Zn", "r²SCAN": -0.84, "RPBE": -0.8}, {"member": "Mo", "r²SCAN": -0.65, "RPBE": -0.47}, {"member": "Ru", "note": "For Ru in place of Ir, with one Ir vacancy, in the perfect crystal: the final single point at its highest point in any direction is magnetic, which lowers it by 0.11 eV in r²SCAN, and it wasn't relaxed in that state.", "r²SCAN": -0.08, "RPBE": -0.02}, {"member": "Sn", "r²SCAN": -1.42, "PBEsol": -1.57}, {"member": "Ta", "r²SCAN": -1.21, "RPBE": -1.03}, {"member": "W", "r²SCAN": -0.5, "RPBE": -0.35}, {"member": "Th", "r²SCAN": -5.62, "PBEsol": -5.34, "RPBE": -4.99}]}, {"quantity": "activation energy in the easiest direction less the perfect crystal's, in eV", "methods_and_checks": [{"for": ["H", "B", "C", "N", "O", "F", "Mg", "Al", "Si", "P", "S", "Cl", "Ti", "Ni", "Cu", "Zn", "Mo", "Ru", "Sn", "Ta", "W", "Ir's own atoms", "Th"], "about": "r²SCAN forms and saddles in the DFT code, from a learned potential's search, with the other methods as single points on those structures, scaled to their own lattices. They're at 0 K, with one defect in a small periodic cell. Each activation energy counts from the lowest state in its own cell, so an interface that binds the mover can have a higher one than the crystal and still carry more. H, B, C, N and O were made to travel only as interstitials. Guests weren't tried inside the liner or cap. This sort missed its lab check, of activation energies along wires' interfaces. Differences between liners or caps were off by 0.39 eV, or 128% of their measured size. Real liners and caps are often amorphous, and ours are crystals."}, {"for": ["Mn", "Co"], "about": "r²SCAN forms and saddles in the DFT code, from a learned potential's search, with the other methods as single points on those structures, scaled to their own lattices. They're at 0 K, with one defect in a small periodic cell. Each activation energy counts from the lowest state in its own cell, so an interface that binds the mover can have a higher one than the crystal and still carry more. H, B, C, N and O were made to travel only as interstitials. Guests weren't tried inside the liner or cap. This sort missed its lab check, of activation energies along wires' interfaces. Differences between liners or caps were off by 0.39 eV, or 128% of their measured size. Real liners and caps are often amorphous, and ours are crystals."}], "members": [{"member": "H", "r²SCAN": 0.61, "PBEsol": 0.54, "RPBE": 0.78}, {"member": "B", "r²SCAN": -0.8, "PBEsol": -1.03, "RPBE": -0.74}, {"member": "C", "r²SCAN": -0.01, "PBEsol": -0.13, "RPBE": 0.11}, {"member": "N", "note": "For N as an interstitial, at the interface: its lowest form also has Ir of the clean cell over 0.7 Å from any site, as when the guest pushes an atom aside or takes its place, or the other material flexes.", "r²SCAN": -0.67, "PBEsol": -0.54, "RPBE": -0.65}, {"member": "O", "note": "For O as an interstitial, at the interface: the host can rebuild around it into a structure that is 0.61 eV lower in r²SCAN, at the relaxations' settings. That was set aside, so its forms here are only metastable, and a route through rebuilt ones might have a lower top. For O as an interstitial, at the interface: its lowest form also has Ir of the clean cell over 0.7 Å from any site, as when the guest pushes an atom aside or takes its place, or the other material flexes.", "PBEsol": -0.92, "RPBE": -1.1}, {"member": "F", "r²SCAN": -1.18, "PBEsol": -1.34, "RPBE": -0.81}, {"member": "Mg", "r²SCAN": -2.11, "PBEsol": -2.27}, {"member": "Al", "r²SCAN": -2.47, "PBEsol": -2.88, "RPBE": -2.28}, {"member": "Si", "r²SCAN": -1.44, "RPBE": -1.27}, {"member": "P", "r²SCAN": -0.64, "RPBE": -0.61}, {"member": "S", "r²SCAN": -1.35, "PBEsol": -1.51, "RPBE": -1.34}, {"member": "Cl", "r²SCAN": -0.87, "RPBE": -0.63}, {"member": "Ti", "r²SCAN": -2.08, "PBEsol": -2.3, "RPBE": -1.97}, {"member": "Mn", "r²SCAN": -2.5, "PBEsol": -2.65, "RPBE": -2.29}, {"member": "Co", "r²SCAN": -2.35, "PBEsol": -2.57, "RPBE": -2.24}, {"member": "Ni", "r²SCAN": -2.41, "PBEsol": -2.53, "RPBE": -2.36}, {"member": "Cu", "r²SCAN": -2.33, "PBEsol": -2.61, "RPBE": -2.23}, {"member": "Zn", "r²SCAN": -2.37, "PBEsol": -2.59, "RPBE": -2.15}, {"member": "Mo", "r²SCAN": -2.13, "PBEsol": -2.15, "RPBE": -2.08}, {"member": "Ru", "note": "For Ru in place of Ir, with one Ir vacancy, in the perfect crystal: the final single point at its highest point in any direction is magnetic, which lowers it by 0.11 eV in r²SCAN, and it wasn't relaxed in that state.", "r²SCAN": -2.2, "PBEsol": -2.45}, {"member": "Sn", "r²SCAN": -1.63, "RPBE": -1.39}, {"member": "Ta", "r²SCAN": -1.56, "PBEsol": -1.54, "RPBE": -1.51}, {"member": "W", "r²SCAN": -2.37, "PBEsol": -2.4, "RPBE": -2.26}, {"member": "Ir's own atoms", "r²SCAN": -2.56, "PBEsol": -3.11, "RPBE": -2.31}, {"member": "Th", "r²SCAN": 0.56, "RPBE": 0.38}]}, {"quantity": "activation energy of that mover's dilute flux in the easiest direction less the perfect crystal's, in eV (with the segregation energy counted)", "methods_and_checks": [{"for": ["H", "B", "C", "N", "O", "F", "Mg", "Al", "Si", "P", "S", "Cl", "Ti", "Ni", "Cu", "Zn", "Mo", "Ru", "Sn", "Ta", "W", "Th"], "about": "r²SCAN forms and saddles in the DFT code, from a learned potential's search, with the other methods as single points on those structures, scaled to their own lattices. They're at 0 K, with one defect in a small periodic cell. Each activation energy counts from the lowest state in its own cell, so an interface that binds the mover can have a higher one than the crystal and still carry more. H, B, C, N and O were made to travel only as interstitials. Guests weren't tried inside the liner or cap. This sort missed its lab check, of activation energies along wires' interfaces. Differences between liners or caps were off by 0.39 eV, or 128% of their measured size. Real liners and caps are often amorphous, and ours are crystals."}, {"for": ["Mn", "Co"], "about": "r²SCAN forms and saddles in the DFT code, from a learned potential's search, with the other methods as single points on those structures, scaled to their own lattices. They're at 0 K, with one defect in a small periodic cell. Each activation energy counts from the lowest state in its own cell, so an interface that binds the mover can have a higher one than the crystal and still carry more. H, B, C, N and O were made to travel only as interstitials. Guests weren't tried inside the liner or cap. This sort missed its lab check, of activation energies along wires' interfaces. Differences between liners or caps were off by 0.39 eV, or 128% of their measured size. Real liners and caps are often amorphous, and ours are crystals."}], "members": [{"member": "H", "r²SCAN": -0.56, "PBEsol": -0.55, "RPBE": -0.52}, {"member": "B", "r²SCAN": -2.48, "PBEsol": -2.56, "RPBE": -2.21}, {"member": "C", "PBEsol": -1.96}, {"member": "N", "note": "For N as an interstitial, at the interface: its lowest form also has Ir of the clean cell over 0.7 Å from any site, as when the guest pushes an atom aside or takes its place, or the other material flexes.", "r²SCAN": -2.61, "PBEsol": -2.58, "RPBE": -2.48}, {"member": "O", "note": "For O as an interstitial, at the interface: the host can rebuild around it into a structure that is 0.61 eV lower in r²SCAN, at the relaxations' settings. That was set aside, so its forms here are only metastable, and a route through rebuilt ones might have a lower top. For O as an interstitial, at the interface: its lowest form also has Ir of the clean cell over 0.7 Å from any site, as when the guest pushes an atom aside or takes its place, or the other material flexes.", "r²SCAN": -3.75, "PBEsol": -3.68, "RPBE": -3.46}, {"member": "F", "r²SCAN": -4.55, "PBEsol": -4.74, "RPBE": -4.23}, {"member": "Mg", "r²SCAN": -3.55, "PBEsol": -4.1, "RPBE": -3.24}, {"member": "Al", "r²SCAN": -3.28, "PBEsol": -3.96, "RPBE": -3.05}, {"member": "Si", "r²SCAN": -2.85, "PBEsol": -3.32, "RPBE": -2.64}, {"member": "P", "r²SCAN": -3.29, "PBEsol": -3.62, "RPBE": -3.06}, {"member": "S", "r²SCAN": -3.94, "PBEsol": -4.12, "RPBE": -3.6}, {"member": "Cl", "r²SCAN": -4.64, "PBEsol": -5.04, "RPBE": -4.31}, {"member": "Ti", "r²SCAN": -3.44, "PBEsol": -4.14, "RPBE": -3.16}, {"member": "Mn", "r²SCAN": -3.41, "PBEsol": -3.67, "RPBE": -2.89}, {"member": "Co", "r²SCAN": -3.0, "PBEsol": -3.4, "RPBE": -2.64}, {"member": "Ni", "r²SCAN": -3.17, "PBEsol": -3.55, "RPBE": -2.96}, {"member": "Cu", "r²SCAN": -3.25, "PBEsol": -3.79, "RPBE": -2.98}, {"member": "Zn", "r²SCAN": -3.21, "PBEsol": -3.74, "RPBE": -2.95}, {"member": "Mo", "r²SCAN": -2.77, "PBEsol": -3.29, "RPBE": -2.55}, {"member": "Ru", "note": "For Ru in place of Ir, with one Ir vacancy, in the perfect crystal: the final single point at its highest point in any direction is magnetic, which lowers it by 0.11 eV in r²SCAN, and it wasn't relaxed in that state.", "r²SCAN": -2.28, "PBEsol": -2.94}, {"member": "Sn", "r²SCAN": -3.05, "PBEsol": -3.68, "RPBE": -2.82}, {"member": "Ta", "r²SCAN": -2.77, "PBEsol": -3.29, "RPBE": -2.53}, {"member": "W", "r²SCAN": -2.87, "PBEsol": -3.45}, {"member": "Th", "r²SCAN": -5.06, "PBEsol": -5.66, "RPBE": -4.61}]}]}